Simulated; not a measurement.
{"formula": "InSnS3", "space_group": "P-31m", "property": "band gap", "method": {"name": "HSE06, without phonons or spin–orbit coupling, but for the values that name the coupling", "program": "dft", "known_error": "In our tests on 150 semiconductors to which it gave 1 to 4 eV, HSE06 missed the measured gap by 0.3 eV on average, and was up to about 1 eV too narrow in ionic ones."}, "notes": ["The change that spin–orbit coupling makes to the gap is from HSE06 made self-consistent with it."], "values": {"band_gap_eV": 1.0, "gap_type": "indirect", "valence_top_at": "M", "conduction_bottom_at": "Γ", "least_direct_gap_eV": 1.85, "least_direct_gap_at": "Γ", "band_gap_with_spin_orbit_eV": 1.01, "least_direct_gap_with_spin_orbit_eV": 1.83}, "structure": {"cell": {"a": 6.499, "c": 6.715}, "sites": [["In", "2c", "1/3", "2/3", 0], ["Sn", "2e", 0, 0, 0.1982], ["S", "6k", 0.3683, 0, 0.2547]], "relaxed_in": "r²SCAN+rVV10", "starting_structure": "a guess, made by putting other elements into a structure that a learned potential had relaxed, and scaling its cell"}, "ground_state": {"method": "r²SCAN+rVV10", "program": "dft", "energy_above_hull_meV_per_atom": 156, "band_gap_eV": 0.58, "band_gap_with_spin_orbit_eV": 0.58, "magnetic_order": "none"}, "run_times": {"this_property": ["HSE06 single point with band energies, 2 runs (10 atoms): 15 s (3×3×3 k-mesh, bands at 1 k-point) and 23 s (81 k-points, bands at 5 k-points) on 16 vCPUs (AMD EPYC).", "HSE06+SOC single point with band energies (10 atoms, 3×3×3 k-mesh, bands at 1 k-point): 79 s on 16 vCPUs (AMD EPYC).", "Together these used 31 vCPU-minutes."]}}